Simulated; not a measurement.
{"reaction": "Ta(CH3)3Cl2 + CH3 → Ta(CH3)3Cl + CH3Cl", "what": "Abstraction in the gas: CH3 takes Cl from Ta.", "about": "One reaction of two uncharged molecules in the gas. The first is a precursor for atomic layer or chemical vapour deposition, a fragment of one or the product of its earlier exchanges, and the other a co-reactant, etchant, by-product or radical that it may meet. Such reactions run where doses overlap, and are only analogues of those on a surface. The reaction was listed by rule, so the same pair may react faster in another way, and its molecules may never have been made. Each is taken as a monomer, though some, such as BH3 and many of Al's, dimerise. Formulas show which atoms are joined, and no multiple bonds.", "method": {"program": "PySCF 2.15.1, in Gaussian basis sets with density fitting. Elements beyond Kr have scalar-relativistic core potentials, and lighter ones no relativity.", "search": "The learned potential OrbMol-v2 searched each molecule's shapes, conformers and spins. It sought the path from random guesses with the bonds half made, and by drawing the free molecules together, and followed each saddle down on both sides. Isomers of one complex are taken to interconvert freely.", "structures": "The lowest few forms of each molecule and the lowest path's saddles were relaxed in ωB97X-D3(BJ), in def2-TZVP with def2-SVP on C and H. So were that path's intermediates, and the reactants' complex and the deepest one where the potential binds them by over 34 kJ/mol, in one whole spin. That functional also gave the harmonic vibrations (by finite differences), the dipoles, the Mayer bond orders and the Hirshfeld charges, whose free atoms are spherical, spin-restricted Hartree–Fock ones.", "energies": "Single points on those structures in def2-TZVPD, with no counterpoise correction. ωB97M-V is the main method, and each molecule has the spin that is lowest in it. Open shells are unrestricted, and so is a singlet saddle, pair's complex or molecule with a partly filled d shell, where ωB97X-D3(BJ) finds that lower. Those states were tested for stability only in that functional, from which the others start. The d⁰ molecules of Cr, Ru and Os were tested too, unless a doubt says otherwise, but are taken as open shells only where all four functionals prefer that by 8 kJ/mol or more, since exact exchange favours it. Other singlet molecules are restricted and untested. r²SCAN has no exact exchange, and usually puts barriers too low. Spin–orbit coupling is left out, but for the levels of free O, OH and halogen atoms, which are from separate first-order PBE0 runs in our DFT code.", "CCSD(T)": "On restricted Hartree–Fock orbitals with a frozen core, in def2-TZVPP, plus MP2's change on going to def2-QZVPP. It isn't extrapolated to a complete basis. Transition metals' outer s and p shells, and the d shells of Ga to Br and In to I, are correlated in these valence bases with no counterpoise correction, which overbinds their saddles and complexes (by up to 26 kJ/mol, or 39%, in a few tests in MP2).", "thermal_terms": "Ideal gases at 1 bar, of rigid rotors with unscaled harmonic vibrations, each in one conformer. The entropy of modes under about 100 cm⁻¹ is damped by Grimme's formula. All the methods share these terms.", "rates": "Transition-state theory from the free reactants over each saddle, with Eckart's tunnelling. That is in series with their meeting, as hard spheres 5 Å across, and with the products' parting, by detailed balance with such a meeting (or for a single product, with its falling apart at kT/h). They're forward rates, in the limit of high pressure, with any complex in a steady state. An error of 10 kJ/mol changes one eightfold at 300 °C. The shared entropies' error can be tenfold too, and isn't in the spread."}, "known_errors": ["Against measurements on small molecules, ωB97M-V missed three of our five marks. Its reaction enthalpies are off by 7 kJ/mol on average (8%) in 27 cases with no transition metal, which passed, and by 20 (24%) in 14 with one, which missed. Its 16 rates of abstraction are off threefold on average, which passed. Its 12 other rates are off twentyfold, and their changes between like cases by 106%, which missed. The worst are its only two of transition metals: Ti(NMe2)4 with NH3 is ten million times too slow, for no known reason, and Fe(CO)4 with H2, which changes spin, 20,000 times too fast. Its 20 activation energies are off by 7 kJ/mol (42%), which missed. In that order CCSD(T), which lacks that Ti case, is off by 6%, 16%, elevenfold, eightfold and 21%. Four more cases have no calculated rate. Nearly all the rates are of silanes and germanes, and none is of Mo, W, Ru, Rh or Ir, nor of an exchange between centres, a silylation, an addition to an oxo or a transfer of O.", "In 47 random cases with a rate, most of them small, a separate search from other random starts gave one over ten times higher in 1 (2%), by 300,000 times, and over ten times lower in 2.", "DFT refines only the potential's lowest saddle for a stage, unless that fails. "], "molecules": {"Ta(CH3)3Cl2": {"spin": "singlet", "reacting_bonds": ["Ta–Cl 2.33 Å, order 1.11"], "charges_e": ["Ta +0.68"], "dipole_D": 0.05, "symmetry_number": 6}, "CH3": {"spin": "doublet", "dipole_D": 0.0, "symmetry_number": 6}, "Ta(CH3)3Cl": {"spin": "doublet", "charges_e": ["Ta +0.62"], "dipole_D": 1.71, "symmetry_number": 1}, "CH3Cl": {"spin": "singlet", "reacting_bonds": ["C–Cl 1.77 Å, order 0.97"], "charges_e": ["C -0.08"], "dipole_D": 1.95, "symmetry_number": 3}}, "reaction_enthalpy_at_298_K_kJ_mol": {"ωB97M-V": 62.8, "PW6B95-D3(BJ)": 70.2, "PBE0-D3(BJ)": 69.3, "r²SCAN-D4": 95.2, "CCSD(T)": 82.0, "range": "32.4 kJ/mol, 43% of their mean size", "signs": "agree"}, "of_which_zero_point_kJ_mol": 10.6, "reaction_entropy_at_298_K_J_mol_K": 35.9, "ωB97M-V_reaction_free_energy_at_1_bar_kJ_mol": {"100 °C": 49.0, "200 °C": 45.1, "300 °C": 41.3, "400 °C": 37.5}, "paths": [{"whole_spin": "doublet", "tries": 176, "path": "The lowest found. A lower one may exist.", "stages": [{"saddle_between": "the reactants' complex and the products' complex, by descents in DFT", "imaginary_mode_cm-1": "656i", "enthalpy_over_the_free_reactants_at_298_K_kJ_mol": {"ωB97M-V": 85.9, "PW6B95-D3(BJ)": 68.7, "PBE0-D3(BJ)": 66.2, "r²SCAN-D4": 68.6, "range": "19.7 kJ/mol, 27% of their mean size", "signs": "agree"}, "of_which_zero_point_kJ_mol": 12.5, "entropy_at_298_K_J_mol_K": -122.3, "parting": ["Ta–Cl 2.37 Å, order 0.92"], "forming": ["C–Cl 2.10 Å, order 0.49"], "other_bonds_between_the_two": ["Ta–C 3.89 Å, order 0.17"], "charge_on_the_first_reactants_atoms_e": -0.07, "spin_on_them": 0.57, "structure_Å": "Ta 0.00 0.00 0.00; C 1.95 0.89 0.16; H 1.82 1.98 0.26; H 2.53 0.71 -0.76; H 2.54 0.54 1.03; C -1.79 1.10 0.50; H -2.53 0.98 -0.30; H -2.24 0.80 1.46; H -1.53 2.17 0.56; C -0.14 -2.09 -0.49; H -0.37 -2.26 -1.56; H 0.83 -2.57 -0.28; H -0.90 -2.61 0.12; Cl -0.15 0.77 -2.19; Cl 0.18 -0.60 2.28; C 0.13 -2.62 2.88; H -0.91 -2.92 2.69; H 0.87 -3.10 2.24; H 0.40 -2.54 3.93"}], "lowest_complexes_found": [{"what": "the reactants' complex", "enthalpy_over_the_free_reactants_at_298_K_kJ_mol": {"ωB97M-V": -1.9, "PW6B95-D3(BJ)": -3.1, "PBE0-D3(BJ)": -0.1, "r²SCAN-D4": 0.5, "range": "3.6 kJ/mol, of values near zero", "signs": "too near zero to tell"}, "entropy_at_298_K_J_mol_K": -124.3, "parting": ["Ta–Cl 2.33 Å, order 1.15"], "forming": ["C–Cl 3.57 Å, order 0.00"], "other_bonds_between_the_two": ["Ta–C 3.05 Å, order 0.24"], "charge_on_the_first_reactants_atoms_e": -0.1, "spin_on_them": 0.14}]}], "rates": {"°C": [100, 200, 300, 400], "log10_rate_constant_cm3_per_molecule_and_s": {"ωB97M-V": [-24.7, -22.1, -20.3, -19.1], "PW6B95-D3(BJ)": [-22.4, -20.3, -18.8, -17.8], "PBE0-D3(BJ)": [-22.1, -20.0, -18.6, -17.6], "r²SCAN-D4": [-22.4, -20.3, -18.8, -17.8], "range": [2.6, 2.1, 1.7, 1.5]}, "ωB97M-V_log10_chance_per_collision": [-15.5, -12.9, -11.2, -10.0], "ωB97M-V_limited_at_300_°C_by": "a saddle", "ωB97M-V_tunnelling_factor_at_the_highest_saddle": [1.3, 1.2, 1.1, 1.1]}, "doubts": ["An open 5d shell has strong spin–orbit coupling, which is left out, and can move these energies by tens of kJ/mol."], "run_times": ["search over shapes, conformers and spins, with the learned potential OrbMol-v2, 4 runs (4 to 15 atoms): 13 to 43 s each on 4 vCPUs (AMD EPYC).", "ωB97X-D3(BJ) relaxations and vibrations, and single points in four functionals, in PySCF, 2 runs (14 to 15 atoms): 556 to 650 s each on 8 vCPUs (AMD EPYC).", "ωB97X-D3(BJ) relaxations and vibrations, and single points in four functionals, in PySCF, 2 runs (4 to 5 atoms): 17 to 38 s each on 4 vCPUs (AMD EPYC).", "search for a reaction's path, with the learned potential OrbMol-v2, 2 runs (19 atoms): 482 to 539 s each on 16 vCPUs (AMD EPYC).", "ωB97X-D3(BJ) saddle search and vibrations, and single points in four functionals, in PySCF (19 atoms): 6,988 s on 8 vCPUs (AMD EPYC).", "ωB97X-D3(BJ) relaxation of a complex, its vibrations, and single points in four functionals, in PySCF (19 atoms): 2,730 s on 8 vCPUs (AMD EPYC).", "CCSD(T) in a triple-zeta basis, and MP2 in that and a quadruple-zeta one, in PySCF, 2 runs (14 to 15 atoms): 2,307 to 5,292 s each on 16 vCPUs (AMD EPYC).", "CCSD(T) in a triple-zeta basis, and MP2 in that and a quadruple-zeta one, in PySCF, 2 runs (4 to 5 atoms): 11 to 18 s each on 4 vCPUs (AMD EPYC)."]}